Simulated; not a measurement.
{"formula": "LaCoSb", "space_group": "Cmcm", "property": "magnetocrystalline anisotropy and orbital moments", "method": {"name": "r²SCAN with spin–orbit coupling, in the projected form, by second variation, summed by tetrahedra, without the spins' canting", "program": "dft", "known_error": "On 20 ferromagnetic metals in our tests, given their measured structures and orders, it had the measured easy direction for 16 and the anisotropy constant within a factor of two for 10, but another order can reverse its sign. r²SCAN has no unique form for spins that can tilt. On 60 random magnets with small cells, in the DFT code but with smearing, older PAW data and coarser k-meshes, the spin–orbit part in its multicollinear form, which we trust less, differed from the projected form's by a median of 21%, and had the other sign for 6."}, "notes": ["These values belong to the calculated collinear order, which may well not be the real one, and another order would have others.", "In the calculated order, spins are opposed in all of the Co–Co pairs at 4.40 Å and in none at 4.49 Å. The real crystal's pattern can be another.", "The anisotropy is for 0 K, and includes the dipolar energy. We haven't tested the orbital moments against measurements.", "The remaining notes are on the crystal's structure and ground state.", "r²SCAN can give a metal moments that are too large, or that the real one lacks, and can choose the wrong order."], "caution": "The crystal's structure or ground state is in some doubt; see the notes after the results.", "values": {"anisotropy_constant_MJ_per_m3": 0.67, "anisotropy_energy_meV_per_magnetic_atom": 0.31, "easy_axis": "c", "hard_axis": "b", "direction_is_clear_of_the_k_point_error": true, "orbital_moments_μB": {"spins along c": {"La": -0.006, "Co": 0.108}, "spins along a": {"La": 0.009, "Co": 0.103}}}, "structure": {"cell": {"a": 4.495, "b": 7.566, "c": 8.665}, "sites": [["La", "4a", 0, 0, 0], ["Co", "4c", 0, 0.3165, 0.25], ["Sb", "4c", 0, 0.6598, 0.25]], "relaxed_in": "r²SCAN", "starting_structure": "a guess, made by putting other elements into a known structure and scaling its cell"}, "ground_state": {"method": "r²SCAN", "program": "dft", "energy_above_hull_meV_per_atom": 362, "magnetic_order": "antiferromagnetic", "kind_of_order_is_decided_in_this_method": false}, "notes_on_the_results": {"notes": ["Spin–orbit coupling is added to the collinear state by second variation. In r²SCAN the spin moments within atomic spheres are Co ±1.60 μB.", "The easiest direction is c. Spins along a cost 0.307 meV per magnetic atom more, and along b, the hardest, 0.380. The barrier between the first two is K = 0.67 MJ/m³, to within about 0.02 from the k-points and how they are summed.", "In meV per magnetic atom, the energy along a less that along c is made of +0.316 from spin–orbit coupling in second variation with smearing, −0.006 from removing the smearing and −0.003 from the dipolar fields between the atoms (without a sample's shape). Half the change in each element's spin–orbit energy is La +0.103, Co +0.063, Sb +0.134. That splits what two elements cause together equally between them, and would add up to the first part if second order were exact.", "Orbital moments are means over a site's atoms, projected on orthogonalised (Löwdin) atomic orbitals, in second variation, and positive where parallel to the atom's spin.", "The dipolar part is summed over the spin density of the run without spin–orbit coupling. It leaves out each atom's field on itself, taking an atom to be all the points that lie nearest to it. With touching spheres as the atoms, it would be −0.007 meV per magnetic atom, in place of −0.003.", "In its projected form, r²SCAN sees the spin density only along the direction that is being tested, so a tilt of the spins away from that direction has no exchange field. Symmetry lets the spins cant when they lie along some of these directions. The projected form leaves out the energy of that canting, which can exceed the whole anisotropy, and reverse its sign.", "The finest k-mesh has 1,440 points. The directions' energies are summed on it by tetrahedra, which have no smearing but converge more slowly with the k-mesh. The density, the spin and orbital moments and the elements' shares have a Gaussian smearing of 0.1 eV. The PAW data and the cutoff, of 561 eV, are the defaults of the DFT code.", "The remaining notes are on the crystal's structure and ground state.", "The crystal's relaxation began in space group Pnma with 12 atoms in the primitive cell, and ended within 0.03 Å of the higher symmetry of space group Cmcm.", "Started from a learned potential's guess instead, DFT relaxes the crystal into another form, with space group Pnma and 22.77 Å³ per atom, which is 11 meV per atom lower, and which the energy above the hull doesn't count."]}, "run_times": {"this_property": ["r²SCAN single point (12 atoms, 180 k-points, spin-polarised): 2.4 min on 8 vCPUs (Intel Xeon).", "NumPy and SciPy, dipolar sum over the spin density: 9 s on 8 vCPUs (Intel Xeon).", "r²SCAN single point with force-theorem magnetic anisotropy, continued from the converged state (12 atoms, 180 k-points, 1,440-point k-mesh for the non-self-consistent bands, spin-polarised): 24 min on 8 vCPUs (Intel Xeon).", "Together these used 3.5 vCPU-hours."]}}